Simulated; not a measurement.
{"material": "P6₃/mmc BN(0001) on Cmcm BaPdS₂(010)", "family": "junctions of semiconductors and insulators", "design": {"substrate": "BaPdS2", "film": "BN", "fit": 1}, "method": "One abrupt interface between two stoichiometric slabs in vacuum, at 0 K, with the film strained to the substrate. Indices are on the axes of each space group's standard setting. Each crystal was relaxed beforehand in r²SCAN+rVV10 in VASP. The learned potential PET-MAD ranked its faces and endings, and with D3 chose the arrangement, and but for magnetic metals and some other magnets set the film's thinning and inner displacements and each slab's far face, which DFT holds as they are. r²SCAN+rVV10 in our DFT code (PAW, 480 eV, dipole correction) relaxed up to 6 Å on each side of the interface, and the same atoms of each slab alone, for up to three pairs of endings. The values are those of the pair with the highest work of separation less the cost of its two cuts, which is the potential's less what the bare slabs gain in DFT. Band edges are those of the unstrained bulk crystals in HSE06, plus any spin–orbit shift from r²SCAN in VASP, lined up by the atoms' potentials in each slab's middle, and followed to the interface along any field there.", "check_against_measurements": {"summary": "The valence offsets were compared with published measurements on 103 pairs, whatever face was measured, and the conduction offsets on 40, many of them derived from measured gaps. They were 0.91 and 0.93 eV off (root mean square). Half of the valence offsets were within 0.38 eV, but 19 missed by over 1 eV, and the worst by 3.9 eV. Sorted afterwards, those with a face that is said to be made neutral by a partly filled plane, or with a warning of a field, did no better than predicting no change, and those with a gap of over 6 eV were about 1.2 eV off. The work and the dipole are unchecked. About a fifth of the library was added after this comparison: most of its magnets, ordered alloys and semimetals, every crystal of over 24 atoms, and those with Pr, Nd or a noble gas.", "properties": {"valence offset": {"bar": "missed, with a mean error in a change of 0.92 eV, against a bar of 0.35 and 1.76 for predicting no change", "least_change_taken_as_resolved": "0.95 eV"}, "conduction offset": {"bar": "missed, with a mean error in a change of 0.70 eV, against a bar of 0.35 and 1.42 for predicting no change", "least_change_taken_as_resolved": "0.95 eV"}}}, "warnings": ["Nothing tests how far the two crystals would react in time, or whether this interface could be grown. Other faces, endings or oxygen contents can give very different values."], "substrate": {"formula": "BaPdS2", "space_group": "Cmcm", "lattice_lengths_A": [6.777, 10.667, 5.605], "face": "(010)", "cells_in_the_ending": 1, "outer_planes_before_relaxing": "Ba, S₂ at 0.6 Å, Pd₂ at 1.6 Å, S₂ at 2.6 Å", "on_the_relaxed_bare_face": "each element's outermost atom lies at a depth of 0.0 Å for Ba, 0.4 Å for S and 1.4 Å for Pd", "hse06_gap_eV": 1.2, "r2scan_rvv10_gap_without_spin_orbit_coupling_eV": 0.33, "spin_orbit_coupling_included": true, "bare_ionisation_energy_eV": 4.15, "bare_electron_affinity_eV": 2.95}, "film": {"formula": "BN", "space_group": "P6_3/mmc", "lattice_lengths_A": [2.502, 2.502, 6.471], "face": "(0001)", "cells_in_the_ending": 1, "outer_planes_before_relaxing": "BN, BN at 3.2 Å", "on_the_relaxed_bare_face": "each element's outermost atom lies at a depth of 0.0 Å for N and 0.0 Å for B", "note": "The lattice lengths are the unstrained crystal's, and the bare levels the strained film's.", "hse06_gap_eV": 5.52, "r2scan_rvv10_gap_without_spin_orbit_coupling_eV": 4.72, "spin_orbit_coupling_included": false, "bare_ionisation_energy_eV": 6.62, "bare_electron_affinity_eV": 1.1}, "fit": "14 cells of BN(0001) on 2 of BaPdS₂(010), with [5-4-10] along [100], in 76.0 Å² and 248 atoms; the film is strained by +2.4% and −2.2% in the plane and +0.5% along its normal", "values": {"valence_offset_eV": -2.65, "conduction_offset_eV": 1.67, "work_of_separation_J_per_m2": 0.37, "shortest_distance_across_A": 3.15, "interface_dipole_eV": -0.18, "alignment": "straddling (type I), with the lower conduction edge in BaPdS₂ and the higher valence edge in BaPdS₂"}, "standard_errors": {}, "definitions": {"valence_offset_eV": "The film's valence edge less the substrate's.", "conduction_offset_eV": "The film's conduction edge less the substrate's.", "work_of_separation_J_per_m2": "The energy to part the interface into two relaxed slabs, with the film still strained.", "shortest_distance_across_A": "The shortest distance between an atom of the substrate and one of the film.", "interface_dipole_eV": "How far joining raises the film's levels against the substrate's, from where a common vacuum level puts them."}, "search": ["the learned potential PET-MAD, with D3's dispersion, relaxed 32 placings, and has a work of separation of 0.35 J/m² for this one", "BaPdS₂ ends, before relaxing and in one cell of its face, in Ba, S₂ at 0.6 Å, Pd₂ at 1.6 Å, S₂ at 2.6 Å", "BN ends, before relaxing and in one cell of its face, in BN, BN at 3.2 Å"], "other_endings": [], "bonding": "shortest distance across 3.15 Å (N–Ba, the film's atom first); contacts within 1.17 times their covalent radii and 0.7 Å of both atoms' shortest: N–Ba 2.6 per nm² at 3.15–3.30 Å, B–Ba 3.9 per nm² at 3.15–3.44 Å", "structure": {"cell_A": [[0.0, 6.777, 0.0], [-11.21, 0.0, 0.0], [0.0, 0.0, 57.6]], "symbols": "Ba S S Pd Pd S S Ba Ba S S Pd Pd S S Ba Ba S S Pd Pd S S Ba Ba S S Pd Pd S S Ba Ba S S Pd Pd S S Ba Ba S S Pd Pd S S Ba Ba S S Pd Pd S S Ba Ba S S Pd Pd S S Ba Ba S S Pd Pd S S Ba Ba S S Pd Pd S S Ba B N B N B N B N B N B N B N B N B N B N B N B N B N B N B N B N B N B N B N B N B N B N B N B N B N B N B N B N B N B N B N B N B N B N B N B N B N B N B N B N B N B N B N B N B N B N B N B N B N B N B N B N B N B N B N B N B N B N B N B N B N B N B N B N B N B N B N B N B N B N B N B N B N B N B N B N B N B N B N B N B N B N B N B N", "substrate_atoms": 80, "positions_from_the_learned_potential_A": [[-4.21, 3.39, 6.84], [-1.4, 1.62, 7.18], [-1.4, 5.17, 7.18], [-2.8, 0.01, 8.23], [-5.61, 0.01, 8.23], [-4.2, 5.17, 9.3], [-4.2, 1.62, 9.3], [-1.4, 3.39, 9.87], [-4.2, 0.0, 12.0], [-1.4, 5.0, 12.58], [-1.4, 1.78, 12.58], [-2.8, 3.39, 13.61], [-5.6, 3.39, 13.61], [-4.2, 1.78, 14.63], [-4.2, 5.0, 14.63], [-1.4, 0.0, 15.21], [-4.2, 3.39, 17.33], [-1.4, 1.61, 17.91], [-1.4, 5.17, 17.91], [-2.8, 0.0, 18.94], [-5.6, 0.0, 18.94], [-4.2, 5.17, 19.97], [-4.2, 1.61, 19.97], [-1.4, 3.39, 20.54], [-4.2, 0.0, 22.67], [-1.4, 5.0, 23.24], [-1.4, 1.78, 23.24], [-2.8, 3.39, 24.27], [-5.6, 3.39, 24.27], [-4.2, 1.78, 25.3], [-4.2, 5.0, 25.3], [-1.4, 0.0, 25.88], [-4.21, 3.38, 28.0], [-1.4, 1.62, 28.57], [-1.4, 5.17, 28.56], [-2.8, 6.77, 29.63], [-5.61, 6.76, 29.63], [-4.2, 5.16, 30.68], [-4.21, 1.59, 30.67], [-1.44, 3.4, 31.03], [-9.81, 3.39, 6.84], [-7.01, 1.62, 7.18], [-7.01, 5.17, 7.18], [-8.4, 0.01, 8.23], [-0.0, 0.01, 8.23], [-9.81, 5.17, 9.3], [-9.81, 1.62, 9.3], [-7.0, 3.39, 9.87], [-9.81, 0.0, 12.0], [-7.01, 5.0, 12.58], [-7.01, 1.78, 12.58], [-8.41, 3.39, 13.61], [0.0, 3.39, 13.61], [-9.81, 1.78, 14.63], [-9.81, 5.0, 14.63], [-7.01, 0.0, 15.21], [-9.81, 3.39, 17.33], [-7.01, 1.61, 17.91], [-7.01, 5.17, 17.91], [-8.41, 0.0, 18.94], [0.0, 0.0, 18.94], [-9.81, 5.17, 19.97], [-9.81, 1.61, 19.97], [-7.01, 3.39, 20.54], [-9.81, 0.0, 22.67], [-7.01, 5.0, 23.24], [-7.01, 1.78, 23.24], [-8.41, 3.39, 24.27], [0.0, 3.39, 24.27], [-9.81, 1.78, 25.3], [-9.81, 5.0, 25.3], [-7.01, 0.0, 25.88], [-9.82, 3.38, 28.01], [-7.01, 1.6, 28.57], [-7.01, 5.15, 28.56], [-8.41, 6.77, 29.64], [-11.21, 0.0, 29.64], [-9.82, 5.17, 30.69], [-9.8, 1.59, 30.7], [-7.01, 3.36, 31.03], [-10.42, 0.19, 50.76], [-0.27, 5.99, 50.76], [-0.31, 6.01, 47.42], [-10.46, 0.22, 47.42], [-10.44, 0.21, 44.06], [-0.29, 6.0, 44.06], [-0.29, 6.01, 40.8], [-10.44, 0.21, 40.8], [-10.41, 0.2, 37.44], [-0.26, 6.0, 37.43], [-0.26, 6.04, 34.08], [-10.42, 0.24, 34.11], [-0.81, 2.13, 50.76], [-1.87, 1.15, 50.76], [-1.91, 1.17, 47.42], [-0.85, 2.15, 47.42], [-0.83, 2.14, 44.06], [-1.89, 1.16, 44.06], [-1.89, 1.17, 40.8], [-0.83, 2.14, 40.8], [-0.8, 2.14, 37.43], [-1.86, 1.16, 37.43], [-1.87, 1.19, 34.07], [-0.81, 2.18, 34.06], [-0.01, 4.55, 50.76], [-1.07, 3.57, 50.76], [-1.11, 3.59, 47.42], [-0.05, 4.57, 47.42], [-0.03, 4.56, 44.06], [-1.09, 3.58, 44.06], [-1.09, 3.59, 40.8], [-0.03, 4.57, 40.8], [-0.0, 4.56, 37.43], [-1.06, 3.58, 37.42], [-1.06, 3.62, 34.13], [-0.01, 4.59, 34.12], [-3.22, 1.64, 50.76], [-4.28, 0.66, 50.76], [-4.31, 0.69, 47.42], [-3.25, 1.67, 47.42], [-3.23, 1.66, 44.06], [-4.29, 0.68, 44.06], [-4.3, 0.68, 40.8], [-3.24, 1.66, 40.8], [-3.21, 1.66, 37.44], [-4.26, 0.68, 37.45], [-4.27, 0.71, 34.11], [-3.21, 1.69, 34.11], [-2.42, 4.06, 50.76], [-3.48, 3.08, 50.76], [-3.51, 3.11, 47.42], [-2.45, 4.09, 47.42], [-2.43, 4.08, 44.06], [-3.49, 3.1, 44.06], [-3.5, 3.1, 40.8], [-2.44, 4.08, 40.8], [-2.4, 4.08, 37.43], [-3.46, 3.1, 37.44], [-3.47, 3.13, 34.11], [-2.41, 4.11, 34.06], [-1.62, 6.48, 50.76], [-2.68, 5.5, 50.76], [-2.71, 5.53, 47.42], [-1.65, 6.51, 47.42], [-1.63, 6.5, 44.06], [-2.69, 5.52, 44.06], [-2.69, 5.52, 40.8], [-1.63, 6.5, 40.8], [-1.6, 6.5, 37.43], [-2.66, 5.52, 37.44], [-2.67, 5.56, 34.08], [-1.61, 6.53, 34.04], [-5.62, 1.16, 50.76], [-6.68, 0.18, 50.76], [-6.71, 0.2, 47.42], [-5.65, 1.18, 47.42], [-5.64, 1.17, 44.06], [-6.7, 0.19, 44.06], [-6.7, 0.2, 40.8], [-5.64, 1.18, 40.8], [-5.61, 1.17, 37.46], [-6.67, 0.19, 37.46], [-6.67, 0.23, 34.09], [-5.61, 1.21, 34.12], [-4.82, 3.58, 50.76], [-5.88, 2.6, 50.76], [-5.91, 2.63, 47.42], [-4.85, 3.6, 47.42], [-4.84, 3.59, 44.06], [-5.9, 2.62, 44.06], [-5.9, 2.62, 40.8], [-4.84, 3.6, 40.8], [-4.81, 3.59, 37.46], [-5.87, 2.61, 37.46], [-5.86, 2.64, 34.13], [-4.81, 3.63, 34.12], [-4.02, 6.0, 50.76], [-5.08, 5.02, 50.76], [-5.11, 5.05, 47.42], [-4.05, 6.02, 47.42], [-4.03, 6.01, 44.06], [-5.1, 5.04, 44.06], [-5.1, 5.04, 40.8], [-4.04, 6.02, 40.8], [-4.01, 6.01, 37.45], [-5.07, 5.03, 37.45], [-5.07, 5.08, 34.11], [-4.01, 6.05, 34.14], [-8.02, 0.67, 50.76], [-9.08, 6.47, 50.76], [-9.11, 6.5, 47.42], [-8.05, 0.7, 47.42], [-8.04, 0.69, 44.06], [-9.1, 6.49, 44.06], [-9.1, 6.49, 40.8], [-8.04, 0.69, 40.8], [-8.01, 0.68, 37.46], [-9.07, 6.48, 37.45], [-9.08, 6.52, 34.1], [-8.01, 0.72, 34.08], [-7.22, 3.09, 50.76], [-8.28, 2.12, 50.76], [-8.31, 2.14, 47.42], [-7.25, 3.12, 47.42], [-7.24, 3.11, 44.06], [-8.3, 2.13, 44.06], [-8.3, 2.13, 40.8], [-7.24, 3.11, 40.8], [-7.21, 3.1, 37.46], [-8.27, 2.12, 37.45], [-8.28, 2.16, 34.11], [-7.21, 3.14, 34.08], [-6.42, 5.52, 50.76], [-7.48, 4.54, 50.76], [-7.51, 4.56, 47.42], [-6.45, 5.54, 47.42], [-6.44, 5.53, 44.06], [-7.5, 4.55, 44.06], [-7.5, 4.55, 40.8], [-6.44, 5.53, 40.8], [-6.41, 5.52, 37.46], [-7.47, 4.55, 37.46], [-7.48, 4.59, 34.14], [-6.41, 5.56, 34.09], [-9.62, 2.61, 50.76], [-10.68, 1.63, 50.76], [-10.72, 1.66, 47.42], [-9.66, 2.64, 47.42], [-9.64, 2.63, 44.06], [-10.7, 1.65, 44.06], [-10.7, 1.65, 40.8], [-9.64, 2.63, 40.8], [-9.61, 2.62, 37.44], [-10.67, 1.64, 37.43], [-10.67, 1.68, 34.09], [-9.62, 2.66, 34.14], [-8.82, 5.03, 50.76], [-9.88, 4.05, 50.76], [-9.91, 4.08, 47.42], [-8.85, 5.06, 47.42], [-8.84, 5.05, 44.06], [-9.9, 4.07, 44.06], [-9.9, 4.07, 40.8], [-8.84, 5.05, 40.8], [-8.81, 5.04, 37.45], [-9.87, 4.06, 37.44], [-9.87, 4.1, 34.14], [-8.82, 5.08, 34.15]], "relaxed_positions_A": [[-4.21, 3.39, 6.84], [-1.4, 1.62, 7.18], [-1.4, 5.17, 7.18], [-2.8, 0.01, 8.23], [-5.61, 0.01, 8.23], [-4.2, 5.17, 9.3], [-4.2, 1.62, 9.3], [-1.4, 3.39, 9.87], [-4.2, 0.0, 12.0], [-1.4, 5.0, 12.58], [-1.4, 1.78, 12.58], [-2.8, 3.39, 13.61], [-5.6, 3.39, 13.61], [-4.2, 1.78, 14.63], [-4.2, 5.0, 14.63], [-1.4, 0.0, 15.21], [-4.2, 3.39, 17.33], [-1.4, 1.61, 17.91], [-1.4, 5.17, 17.91], [-2.8, 0.0, 18.94], [-5.6, 0.0, 18.94], [-4.2, 5.17, 19.97], [-4.2, 1.61, 19.97], [-1.4, 3.39, 20.54], [-4.2, 0.0, 22.67], [-1.4, 5.0, 23.24], [-1.4, 1.78, 23.24], [-2.8, 3.39, 24.27], [-5.6, 3.39, 24.27], [-4.2, 1.78, 25.3], [-4.2, 5.0, 25.3], [-1.4, 0.0, 25.88], [-4.2, 3.38, 28.01], [-1.41, 1.6, 28.58], [-1.41, 5.17, 28.57], [-2.81, 6.77, 29.64], [-5.61, 6.76, 29.63], [-4.21, 5.16, 30.67], [-4.22, 1.58, 30.68], [-1.4, 3.4, 31.03], [-9.81, 3.39, 6.84], [-7.01, 1.62, 7.18], [-7.01, 5.17, 7.18], [-8.4, 0.01, 8.23], [-0.0, 0.01, 8.23], [-9.81, 5.17, 9.3], [-9.81, 1.62, 9.3], [-7.0, 3.39, 9.87], [-9.81, 0.0, 12.0], [-7.01, 5.0, 12.58], [-7.01, 1.78, 12.58], [-8.41, 3.39, 13.61], [0.0, 3.39, 13.61], [-9.81, 1.78, 14.63], [-9.81, 5.0, 14.63], [-7.01, 0.0, 15.21], [-9.81, 3.39, 17.33], [-7.01, 1.61, 17.91], [-7.01, 5.17, 17.91], [-8.41, 0.0, 18.94], [0.0, 0.0, 18.94], [-9.81, 5.17, 19.97], [-9.81, 1.61, 19.97], [-7.01, 3.39, 20.54], [-9.81, 0.0, 22.67], [-7.01, 5.0, 23.24], [-7.01, 1.78, 23.24], [-8.41, 3.39, 24.27], [0.0, 3.39, 24.27], [-9.81, 1.78, 25.3], [-9.81, 5.0, 25.3], [-7.01, 0.0, 25.88], [-9.81, 3.39, 28.01], [-7.01, 1.6, 28.58], [-7.02, 5.16, 28.56], [-8.42, 6.77, 29.64], [-11.22, -0.0, 29.64], [-9.82, 5.18, 30.68], [-9.82, 1.59, 30.68], [-6.98, 3.39, 31.02], [-10.44, 0.23, 50.65], [-0.29, 6.03, 50.65], [-0.32, 6.06, 47.31], [-10.47, 0.26, 47.31], [-10.46, 0.25, 43.95], [-0.31, 6.05, 43.95], [-0.31, 6.05, 40.7], [-10.46, 0.25, 40.7], [-10.4, 0.2, 37.42], [-0.25, 5.99, 37.41], [-0.26, 6.05, 34.11], [-10.41, 0.25, 34.15], [-0.83, 2.17, 50.65], [-1.89, 1.19, 50.65], [-1.93, 1.22, 47.31], [-0.87, 2.19, 47.31], [-0.85, 2.18, 43.95], [-1.91, 1.21, 43.95], [-1.91, 1.21, 40.7], [-0.85, 2.19, 40.7], [-0.8, 2.13, 37.41], [-1.86, 1.15, 37.41], [-1.87, 1.2, 34.1], [-0.8, 2.18, 34.09], [-0.03, 4.59, 50.65], [-1.09, 3.61, 50.65], [-1.12, 3.64, 47.31], [-0.07, 4.61, 47.31], [-0.05, 4.6, 43.95], [-1.11, 3.63, 43.95], [-1.11, 3.63, 40.7], [-0.05, 4.61, 40.7], [0.0, 4.55, 37.41], [-1.05, 3.57, 37.4], [-1.06, 3.63, 34.15], [-0.0, 4.6, 34.14], [-3.23, 1.68, 50.65], [-4.29, 0.71, 50.65], [-4.33, 0.73, 47.31], [-3.27, 1.71, 47.31], [-3.25, 1.7, 43.95], [-4.31, 0.72, 43.95], [-4.31, 0.72, 40.7], [-3.25, 1.7, 40.7], [-3.2, 1.65, 37.41], [-4.26, 0.67, 37.42], [-4.27, 0.72, 34.13], [-3.2, 1.7, 34.14], [-2.43, 4.11, 50.65], [-3.49, 3.13, 50.65], [-3.53, 3.15, 47.31], [-2.47, 4.13, 47.31], [-2.45, 4.12, 43.95], [-3.51, 3.14, 43.95], [-3.51, 3.14, 40.7], [-2.45, 4.12, 40.7], [-2.4, 4.07, 37.41], [-3.46, 3.09, 37.41], [-3.47, 3.13, 34.13], [-2.41, 4.12, 34.09], [-1.63, 6.53, 50.65], [-2.69, 5.55, 50.65], [-2.73, 5.57, 47.31], [-1.67, 6.55, 47.31], [-1.65, 6.54, 43.95], [-2.71, 5.56, 43.95], [-2.71, 5.57, 40.7], [-1.65, 6.54, 40.7], [-1.6, 6.49, 37.41], [-2.66, 5.51, 37.41], [-2.67, 5.57, 34.1], [-1.6, 6.54, 34.07], [-5.64, 1.2, 50.65], [-6.7, 0.22, 50.65], [-6.73, 0.25, 47.31], [-5.67, 1.23, 47.31], [-5.65, 1.22, 43.95], [-6.71, 0.24, 43.95], [-6.72, 0.24, 40.7], [-5.66, 1.22, 40.7], [-5.6, 1.16, 37.43], [-6.66, 0.19, 37.43], [-6.67, 0.24, 34.15], [-5.61, 1.21, 34.17], [-4.84, 3.62, 50.65], [-5.9, 2.64, 50.65], [-5.93, 2.67, 47.31], [-4.87, 3.65, 47.31], [-4.85, 3.64, 43.95], [-5.91, 2.66, 43.95], [-5.92, 2.66, 40.7], [-4.86, 3.64, 40.7], [-4.8, 3.58, 37.42], [-5.86, 2.61, 37.43], [-5.86, 2.65, 34.18], [-4.81, 3.63, 34.15], [-4.03, 6.04, 50.65], [-5.1, 5.06, 50.65], [-5.13, 5.09, 47.31], [-4.07, 6.07, 47.31], [-4.05, 6.06, 43.95], [-5.11, 5.08, 43.95], [-5.11, 5.08, 40.7], [-4.05, 6.06, 40.7], [-4.0, 6.01, 37.42], [-5.06, 5.03, 37.43], [-5.06, 5.08, 34.13], [-4.01, 6.06, 34.16], [-8.04, 0.72, 50.65], [-9.1, 6.52, 50.65], [-9.13, 6.54, 47.31], [-8.07, 0.74, 47.31], [-8.06, 0.73, 43.95], [-9.12, 6.53, 43.95], [-9.12, 6.53, 40.7], [-8.06, 0.73, 40.7], [-8.0, 0.68, 37.43], [-9.06, 6.48, 37.43], [-9.07, 6.53, 34.15], [-8.01, 0.73, 34.16], [-7.24, 3.14, 50.65], [-8.3, 2.16, 50.65], [-8.33, 2.18, 47.31], [-7.27, 3.16, 47.31], [-7.26, 3.15, 43.95], [-8.32, 2.17, 43.95], [-8.32, 2.18, 40.7], [-7.26, 3.16, 40.7], [-7.2, 3.1, 37.43], [-8.26, 2.12, 37.43], [-8.28, 2.16, 34.17], [-7.21, 3.15, 34.15], [-6.44, 5.56, 50.65], [-7.5, 4.58, 50.65], [-7.53, 4.6, 47.31], [-6.47, 5.58, 47.31], [-6.45, 5.57, 43.95], [-7.51, 4.59, 43.95], [-7.52, 4.6, 40.7], [-6.46, 5.58, 40.7], [-6.4, 5.52, 37.43], [-7.46, 4.54, 37.43], [-7.47, 4.6, 34.19], [-6.41, 5.57, 34.14], [-9.64, 2.65, 50.65], [-10.7, 1.67, 50.65], [-10.73, 1.7, 47.31], [-9.67, 2.68, 47.31], [-9.66, 2.67, 43.95], [-10.72, 1.69, 43.95], [-10.72, 1.69, 40.7], [-9.66, 2.67, 40.7], [-9.6, 2.62, 37.42], [-10.67, 1.64, 37.42], [-10.67, 1.68, 34.12], [-9.61, 2.67, 34.18], [-8.84, 5.07, 50.65], [-9.9, 4.09, 50.65], [-9.93, 4.12, 47.31], [-8.87, 5.1, 47.31], [-8.86, 5.09, 43.95], [-9.92, 4.11, 43.95], [-9.92, 4.11, 40.7], [-8.86, 5.09, 40.7], [-8.8, 5.04, 37.43], [-9.87, 4.06, 37.42], [-9.87, 4.11, 34.16], [-8.81, 5.09, 34.2]], "largest_force_eV_per_A": 0.067}, "run_times": ["structure search with the learned potential PET-MAD and D3 (248 atoms): 1,462 s on 16 vCPUs (AMD EPYC).", "r²SCAN+rVV10 potentials and edges of a bulk crystal in our DFT code, 2 runs (4 to 8 atoms): 3 to 9 s each on 16 vCPUs (AMD EPYC, Intel Xeon).", "HSE06 band edges of a bulk crystal in our DFT code, 2 runs (4 to 8 atoms): 4 to 12 s each on 16 vCPUs (AMD EPYC).", "r²SCAN+rVV10 relaxation of a slab in our DFT code, 3 runs (80 to 248 atoms): 92 to 898 s each on 16 vCPUs (AMD EPYC, Intel Xeon).", "r²SCAN+rVV10 single point of a slab in our DFT code, 3 runs (80 to 248 atoms): 45 to 384 s each on 16 vCPUs (AMD EPYC)."]}